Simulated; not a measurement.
{"reaction": "Hf(CH3O)4 + O → Hf(CH3O)3(HCHO) + OH", "what": "Abstraction in the gas: O takes H from C.", "about": "One reaction of two uncharged molecules in the gas. The first is a precursor for atomic layer or chemical vapour deposition, a fragment of one or the product of its earlier exchanges, and the other a co-reactant, etchant, by-product or radical that it may meet. Such reactions run where doses overlap, and are only analogues of those on a surface. The reaction was listed by rule, so the same pair may react faster in another way, and its molecules may never have been made. Each is taken as a monomer, though some, such as BH3 and many of Al's, dimerise. Formulas show which atoms are joined, and no multiple bonds.", "method": {"program": "PySCF 2.15.1, in Gaussian basis sets with density fitting. Elements beyond Kr have scalar-relativistic core potentials, and lighter ones no relativity.", "search": "The learned potential OrbMol-v2 searched each molecule's shapes, conformers and spins. It sought the path from random guesses with the bonds half made, and by drawing the free molecules together, and followed each saddle down on both sides. Isomers of one complex are taken to interconvert freely.", "structures": "The lowest few forms of each molecule and the lowest path's saddles were relaxed in ωB97X-D3(BJ), in def2-TZVP with def2-SVP on C and H. So were that path's intermediates, and the reactants' complex and the deepest one where the potential binds them by over 34 kJ/mol, in one whole spin. That functional also gave the harmonic vibrations (by finite differences), the dipoles, the Mayer bond orders and the Hirshfeld charges, whose free atoms are spherical, spin-restricted Hartree–Fock ones.", "energies": "Single points on those structures in def2-TZVPD, with no counterpoise correction. ωB97M-V is the main method, and each molecule has the spin that is lowest in it. Open shells are unrestricted, and so is a singlet saddle, pair's complex or molecule with a partly filled d shell, where ωB97X-D3(BJ) finds that lower. Those states were tested for stability only in that functional, from which the others start. The d⁰ molecules of Cr, Ru and Os were tested too, unless a doubt says otherwise, but are taken as open shells only where all four functionals prefer that by 8 kJ/mol or more, since exact exchange favours it. Other singlet molecules are restricted and untested. r²SCAN has no exact exchange, and usually puts barriers too low. Spin–orbit coupling is left out, but for the levels of free O, OH and halogen atoms, which are from separate first-order PBE0 runs in our DFT code.", "thermal_terms": "Ideal gases at 1 bar, of rigid rotors with unscaled harmonic vibrations, each in one conformer. The entropy of modes under about 100 cm⁻¹ is damped by Grimme's formula. All the methods share these terms.", "rates": "Transition-state theory from the free reactants over each saddle, with Eckart's tunnelling. That is in series with their meeting, as hard spheres 5 Å across, and with the products' parting, by detailed balance with such a meeting (or for a single product, with its falling apart at kT/h). They're forward rates, in the limit of high pressure, with any complex in a steady state. An error of 10 kJ/mol changes one eightfold at 300 °C. The shared entropies' error can be tenfold too, and isn't in the spread."}, "known_errors": ["Against measurements on small molecules, ωB97M-V missed three of our five marks. Its reaction enthalpies are off by 7 kJ/mol on average (8%) in 27 cases with no transition metal, which passed, and by 20 (24%) in 14 with one, which missed. Its 16 rates of abstraction are off threefold on average, which passed. Its 12 other rates are off twentyfold, and their changes between like cases by 106%, which missed. The worst are its only two of transition metals: Ti(NMe2)4 with NH3 is ten million times too slow, for no known reason, and Fe(CO)4 with H2, which changes spin, 20,000 times too fast. Its 20 activation energies are off by 7 kJ/mol (42%), which missed. In that order CCSD(T), which lacks that Ti case, is off by 6%, 16%, elevenfold, eightfold and 21%. Four more cases have no calculated rate. Nearly all the rates are of silanes and germanes, and none is of Mo, W, Ru, Rh or Ir, nor of an exchange between centres, a silylation, an addition to an oxo or a transfer of O.", "In 47 random cases with a rate, most of them small, a separate search from other random starts gave one over ten times higher in 1 (2%), by 300,000 times, and over ten times lower in 2.", "DFT refines only the potential's lowest saddle for a stage, unless that fails. "], "molecules": {"Hf(CH3O)4": {"spin": "singlet", "reacting_bonds": ["C–H 1.10 Å, order 0.98"], "charges_e": ["Hf +0.88", "C -0.03"], "dipole_D": 0.02, "symmetry_number": 12}, "O": {"spin": "triplet", "dipole_D": 0.0, "symmetry_number": 1}, "Hf(CH3O)3(HCHO)": {"spin": "doublet", "charges_e": ["Hf +0.89"], "dipole_D": 1.38, "symmetry_number": 1}, "OH": {"spin": "doublet", "reacting_bonds": ["O–H 0.98 Å, order 0.99"], "charges_e": ["O -0.17"], "dipole_D": 1.75, "symmetry_number": 1}}, "reaction_enthalpy_at_298_K_kJ_mol": {"ωB97M-V": -37.5, "PW6B95-D3(BJ)": -38.5, "PBE0-D3(BJ)": -44.8, "r²SCAN-D4": -62.0, "range": "24.5 kJ/mol, 54% of their mean size", "signs": "agree"}, "of_which_zero_point_kJ_mol": -16.4, "reaction_entropy_at_298_K_J_mol_K": 60.0, "ωB97M-V_reaction_free_energy_at_1_bar_kJ_mol": {"100 °C": -60.1, "200 °C": -66.7, "300 °C": -73.5, "400 °C": -80.3}, "paths": [{"whole_spin": "triplet", "tries": 224, "path": "The lowest found. A lower one may exist.", "stages": [{"saddle_between": "the reactants' complex and the products' complex, by descents on the potential, whose saddle is like this one", "imaginary_mode_cm-1": "357i", "enthalpy_over_the_free_reactants_at_298_K_kJ_mol": {"ωB97M-V": -15.1, "PW6B95-D3(BJ)": -27.3, "PBE0-D3(BJ)": -28.2, "r²SCAN-D4": -63.0, "range": "47.9 kJ/mol, 143% of their mean size", "signs": "agree"}, "of_which_zero_point_kJ_mol": -4.7, "entropy_at_298_K_J_mol_K": -108.6, "parting": ["C–H 1.16 Å, order 0.82"], "forming": ["O–H 1.66 Å, order 0.16"], "other_bonds_between_the_two": ["Hf–O 2.48 Å, order 0.20"], "charge_on_the_first_reactants_atoms_e": -0.03, "spin_on_them": 0.35, "structure_Å": "Hf 0.00 0.00 0.00; C 0.90 -2.05 -2.47; H 0.08 -2.72 -2.77; H 1.73 -2.67 -2.07; H 1.27 -1.52 -3.36; O 0.46 -1.14 -1.50; C -2.42 1.55 -1.01; H -2.75 2.52 -0.58; H -3.24 1.08 -1.59; H -1.62 1.84 -1.80; O -1.88 0.71 -0.07; C 2.38 2.17 0.82; H 2.02 2.98 1.48; H 2.86 2.63 -0.06; H 3.16 1.61 1.37; O 1.34 1.33 0.44; C -0.15 -2.01 2.63; H 0.57 -1.69 3.41; H 0.10 -3.05 2.35; H -1.16 -2.02 3.08; O -0.10 -1.17 1.53; O -0.02 1.45 -2.02"}], "lowest_complexes_found": [{"what": "the products' complex", "enthalpy_over_the_free_reactants_at_298_K_kJ_mol": {"ωB97M-V": -110.6, "PW6B95-D3(BJ)": -109.5, "PBE0-D3(BJ)": -113.1, "r²SCAN-D4": -146.5, "range": "37.0 kJ/mol, 31% of their mean size", "signs": "agree"}, "entropy_at_298_K_J_mol_K": -94.2, "parting": ["C–H 4.36 Å, order 0.00"], "forming": ["O–H 0.96 Å, order 0.96"], "other_bonds_between_the_two": ["Hf–O 1.96 Å, order 1.01"], "charge_on_the_first_reactants_atoms_e": 0.41, "spin_on_them": 2.0}, {"what": "the reactants' complex", "enthalpy_over_the_free_reactants_at_298_K_kJ_mol": {"ωB97M-V": -38.6, "PW6B95-D3(BJ)": -50.1, "PBE0-D3(BJ)": -48.2, "r²SCAN-D4": -81.5, "range": "42.9 kJ/mol, 79% of their mean size", "signs": "agree"}, "entropy_at_298_K_J_mol_K": -99.4, "parting": ["C–H 1.10 Å, order 0.97"], "forming": ["O–H 3.03 Å, order 0.00"], "other_bonds_between_the_two": ["Hf–O 2.30 Å, order 0.34", "O–O 2.10 Å, order 0.37"], "charge_on_the_first_reactants_atoms_e": 0.05, "spin_on_them": 0.43}]}], "rates": {"°C": [100, 200, 300, 400], "log10_rate_constant_cm3_per_molecule_and_s": {"ωB97M-V": [-10.0, -10.2, -10.3, -10.4], "PW6B95-D3(BJ)": [-9.3, -9.3, -9.5, -9.6], "PBE0-D3(BJ)": [-9.3, -9.3, -9.4, -9.5], "r²SCAN-D4": [-9.2, -9.2, -9.2, -9.1], "range": [0.8, 1.0, 1.1, 1.3]}, "ωB97M-V_log10_chance_per_collision": [-0.8, -1.0, -1.1, -1.2], "ωB97M-V_limited_at_300_°C_by": "a saddle", "ωB97M-V_tunnelling_factor_at_the_highest_saddle": [1.0, 1.0, 1.0, 1.0]}, "doubts": ["Some of these results are doubtful; see the notes after them."], "notes_on_the_results": {"doubts": ["Its highest saddle lies below the free reactants in electronic energy, where transition-state theory overstates the rate. No barrier was sought on the way into the complex before it."]}, "run_times": ["search over shapes, conformers and spins, with the learned potential OrbMol-v2, 3 runs (2 to 21 atoms): 9 to 87 s each on 4 vCPUs (AMD EPYC, Intel Xeon).", "ωB97X-D3(BJ) relaxations and vibrations, and single points in four functionals, in PySCF, 2 runs (20 to 21 atoms): 1,650 to 3,802 s each on 8 vCPUs (AMD EPYC, Intel Xeon).", "ωB97X-D3(BJ) relaxations and vibrations, and single points in four functionals, in PySCF, 2 runs (1 to 2 atoms): 5 to 7 s each on 4 vCPUs (AMD EPYC).", "search for a reaction's path, with the learned potential OrbMol-v2, 2 runs (22 atoms): 569 to 743 s each on 16 vCPUs (AMD EPYC, Intel Xeon).", "ωB97X-D3(BJ) saddle search and vibrations, and single points in four functionals, in PySCF (22 atoms): 3,470 s on 16 vCPUs (AMD EPYC).", "ωB97X-D3(BJ) relaxation of a complex, its vibrations, and single points in four functionals, in PySCF, 2 runs (22 atoms): 2,266 to 4,207 s each on 16 vCPUs (AMD EPYC, Intel Xeon)."]}